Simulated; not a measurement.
{"formula": "Rb4LiCu3F12", "space_group": "I4/mmm", "property": "orbital make-up of the electronic states", "method": {"name": "r²SCAN, with Löwdin's projections of the states", "program": "our DFT code", "known_error": "In our tests on 61 crystals, our DFT code and VASP agreed within 0.05 eV on a centre and 1 point on a share nine times in ten, but another choice of orbitals often changes a share by 10 to 60% of itself, and typically moves a centre by 0.1 eV, or by 0.3 for an early metal's d and 0.7 for a metal's p."}, "notes": ["Our DFT code projects the states on free atoms' orbitals, made orthogonal by Löwdin's method, and our own script averages over energy, so counts and shares are approximate.", "A shell's centre is the mean energy of the middle 80% of its filled states, over all its element's atoms, and its marks are the means around their 10% and 90% points. Its count includes its share of the bonds, so a formally empty shell has one too.", "What a shell has below the lowest energy that is counted, as in the 2s bands of N, O and F, is left out, so its count can be short.", "Energies are from the valence-band top, and states are counted down to −12 eV, or −17 for Rb 4p. A shell may have gaps between its marks, so its centre is a mean and needn't be a level. Weight in a distant band can pull a mark far out, and the centre too.", "The shares of the highest filled and the lowest empty state are means over any states that are degenerate with them. Those within 0.3 eV can differ, since a flatter band nearby can outweigh that state.", "The rest of the states lies in shells that aren't named, such as most elements' outer s, or in no orbital, as between the atoms. Most metals' empty p shells aren't projected on, so their neighbours' counts and shares take in part of that weight.", "These states are calculated without spin–orbit coupling, which would split Rb 4p.", "The remaining notes are on the crystal's structure and ground state.", "r²SCAN can choose the wrong magnetic order, or give one to a crystal that really has none."], "caution": "The crystal's structure or ground state is in some doubt; see the notes after the results.", "values": {"filled_shells": {"Rb 4p": {"electrons_per_atom": 6.0, "centre_eV": -8.29, "lower_mark_eV": -8.5, "upper_mark_eV": -7.4}, "Cu 3d": {"electrons_per_atom": 9.0, "centre_eV": -2.82, "lower_mark_eV": -5.3, "upper_mark_eV": -1.0}, "F 2p": {"electrons_per_atom": 5.7, "centre_eV": -3.3, "lower_mark_eV": -5.4, "upper_mark_eV": -1.9}}, "shares_within_0.3_eV_of_the_valence_band_top_percent": {"Cu 3d": 74, "F 2p": 22, "the rest": 3}, "shares_within_0.3_eV_of_the_conduction_band_bottom_percent": {"Cu 3d": 64, "F 2p": 34, "the rest": 2}, "shares_of_the_highest_filled_state_percent": {"Cu 3d": 71, "F 2p": 26, "the rest": 3}, "shares_of_the_lowest_empty_state_percent": {"Cu 3d": 64, "F 2p": 33, "the rest": 3}}, "structure": {"cell": {"a": 8.29, "c": 7.94}, "sites": [["Rb", "8f", 0.25, 0.25, 0.25], ["Li", "2a", 0, 0, 0], ["Cu", "2b", 0, 0, 0.5], ["Cu", "4c", 0, 0.5, 0], ["F", "4d", 0, 0.5, 0.25], ["F", "4e", 0, 0, 0.2579], ["F", "8i", 0.273, 0, 0], ["F", "8j", 0.2638, 0.5, 0]], "relaxed_in": "r²SCAN", "starting_structure": "a guess, made by putting other elements into another crystal's structure, and relaxing or resizing it with learned potentials"}, "ground_state": {"method": "r²SCAN", "program": "our DFT code", "energy_above_hull_meV_per_atom": 0, "magnetic_order": "antiferromagnetic", "kind_of_order_is_decided_in_this_method": false}, "notes_on_the_results": {"notes": ["The highest energy at which Rb 4p holds most of the states is −7.96 eV, and the next band begins 1.40 eV above that.", "The remaining notes are on the crystal's structure and ground state.", "The crystal's relaxation began in space group Im-3m with 20 atoms in the primitive cell, and didn't keep that symmetry.", "The magnetic order is undecided, since the states that were compared may fill their orbitals differently.", "Against the structure on which the magnetic orders were first compared, the lowest one's relaxation strains the crystal by up to 2.6% and shifts atoms by up to 0.11 Å.", "Without a U, the gap in r²SCAN of a compound with moments on an open d shell can be several times too narrow."]}, "run_times": {"this_property": ["Our DFT code, r²SCAN single point with density of states (40 atoms, 4×4×4 k-mesh, 7×7×7 k-mesh for the density of states, spin-polarised): 96 s on 16 vCPUs (Intel Xeon)."]}}